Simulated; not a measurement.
{"series": "Light impurities in Os, between the sites", "what_changes": "the guest", "about": "These values are gathered from the members' own records, and the series may have further members that aren't given here. A pair of members is compared in the methods that have both. The methods disagree on it if two put it in opposite orders, each by more than any stated margin, and it's otherwise too close to tell if one is within that margin. Signs are counted likewise. A percentage is null where the mean size is within the margin. Agreement between methods doesn't show that they're right.", "quantities": [{"quantity": "the static solution energy from the guest's element, in eV", "methods_and_checks": [{"for": ["H"], "about": "Calculated in VASP, in an ideal crystal, at r²SCAN's structures, which began from learned potentials' searches. The other methods are single points. A check against measurements of hydrogen in metals met our marks for the heats of solution, solubilities and vacancies' binding or dissociation energies."}, {"for": ["B", "C", "N", "O"], "about": "Calculated in VASP, in an ideal crystal, at r²SCAN's structures, which began from learned potentials' searches. The other methods are single points. A check against measurements of B, C, N or O in metals missed our marks for the heats of solution."}, {"for": ["F"], "about": "Calculated in VASP, in an ideal crystal, at r²SCAN's structures, which began from learned potentials' searches. The other methods are single points. We found no sound measurement for this sort of guest and host, so these values are unchecked."}], "members": [{"member": "H", "note": "The guest's element is taken as H₂ gas.", "r²SCAN": 0.93, "r²SCAN+rVV10": 0.9, "PBEsol": 0.71, "RPBE": 1.03}, {"member": "B", "note": "The guest's element is taken as α-rhombohedral B.", "r²SCAN": 2.08, "r²SCAN+rVV10": 2.12, "PBEsol": 2.1, "RPBE": 1.92}, {"member": "C", "note": "The guest's element is taken as diamond, which is not its standard state.", "r²SCAN": 3.18, "r²SCAN+rVV10": 3.21, "PBEsol": 3.07, "RPBE": 2.92}, {"member": "N", "note": "The guest's element is taken as N₂ gas.", "r²SCAN": 3.27, "r²SCAN+rVV10": 3.2, "PBEsol": 3.06, "RPBE": 3.48}, {"member": "O", "note": "The guest's element is taken as O₂ gas.", "r²SCAN": 2.54, "r²SCAN+rVV10": 2.48, "PBEsol": 2.53, "RPBE": 2.89}, {"member": "F", "note": "The guest's element is taken as F₂ gas.", "r²SCAN": 4.92, "r²SCAN+rVV10": 4.92, "PBEsol": 5.28, "RPBE": 5.4}], "agreement": {"margin": 0.03, "all methods": {"on_each_member's_sign": {"agree": 6, "disagree": 0}, "on_each_pair's_order": {"agree": 13, "disagree": 0, "too_close_to_tell": 2}}, "r²SCAN+rVV10 against r²SCAN": {"on_each_member's_sign": {"agree": 6, "disagree": 0}, "on_each_pair's_order": {"agree": 14, "disagree": 0, "too_close_to_tell": 1}, "mean_difference": -0.015, "mean_absolute_difference_as_percent_of_the_mean_size": 1.4, "mean_absolute_difference_in_changes_between_members_as_percent_of_their_mean_size": 3.5}, "PBEsol against r²SCAN": {"on_each_member's_sign": {"agree": 6, "disagree": 0}, "on_each_pair's_order": {"agree": 14, "disagree": 0, "too_close_to_tell": 1}, "mean_difference": -0.0283, "mean_absolute_difference_as_percent_of_the_mean_size": 5.5, "mean_absolute_difference_in_changes_between_members_as_percent_of_their_mean_size": 15.3}, "RPBE against r²SCAN": {"on_each_member's_sign": {"agree": 6, "disagree": 0}, "on_each_pair's_order": {"agree": 14, "disagree": 0, "too_close_to_tell": 1}, "mean_difference": 0.12, "mean_absolute_difference_as_percent_of_the_mean_size": 9.2, "mean_absolute_difference_in_changes_between_members_as_percent_of_their_mean_size": 22.1}}}, {"quantity": "the static migration barrier in the easiest direction, in eV", "methods_and_checks": [{"for": ["H"], "about": "Calculated in VASP, in an ideal crystal, at r²SCAN's structures, which began from learned potentials' searches. The other methods are single points. A check against measurements of hydrogen in metals missed our marks for the activation energies."}, {"for": ["B", "C", "N", "O"], "about": "Calculated in VASP, in an ideal crystal, at r²SCAN's structures, which began from learned potentials' searches. The other methods are single points. A check against measurements of B, C, N or O in metals missed our marks for the diffusivities."}, {"for": ["F"], "about": "Calculated in VASP, in an ideal crystal, at r²SCAN's structures, which began from learned potentials' searches. The other methods are single points. We found no sound measurement for this sort of guest and host, so these values are unchecked."}], "members": [{"member": "H", "r²SCAN": 0.42, "r²SCAN+rVV10": 0.44, "PBEsol": 0.5, "RPBE": 0.41}, {"member": "B", "r²SCAN": 2.13, "r²SCAN+rVV10": 2.15, "PBEsol": 2.2, "RPBE": 2.04}, {"member": "C", "r²SCAN": 1.38, "r²SCAN+rVV10": 1.41, "PBEsol": 1.53, "RPBE": 1.35}, {"member": "N", "r²SCAN": 1.2, "r²SCAN+rVV10": 1.18, "PBEsol": 1.15, "RPBE": 1.1}, {"member": "O", "note": "With vacancies in equilibrium, r²SCAN has only about 10^-2 of the guests as interstitials at 400 °C.", "r²SCAN": 1.58, "r²SCAN+rVV10": 1.57, "PBEsol": 1.47, "RPBE": 1.41}, {"member": "F", "note": "With vacancies in equilibrium, r²SCAN has only about 10^-16 of the guests as interstitials at 400 °C.", "r²SCAN": 1.14, "r²SCAN+rVV10": 1.14, "PBEsol": 1.02, "RPBE": 0.97}], "agreement": {"margin": 0.03, "all methods": {"on_each_member's_sign": {"agree": 6, "disagree": 0}, "on_each_pair's_order": {"agree": 14, "disagree": 1}}, "r²SCAN+rVV10 against r²SCAN": {"on_each_member's_sign": {"agree": 6, "disagree": 0}, "on_each_pair's_order": {"agree": 15, "disagree": 0}, "mean_difference": 0.00667, "mean_absolute_difference_as_percent_of_the_mean_size": 1.3, "mean_absolute_difference_in_changes_between_members_as_percent_of_their_mean_size": 3.6}, "PBEsol against r²SCAN": {"on_each_member's_sign": {"agree": 6, "disagree": 0}, "on_each_pair's_order": {"agree": 14, "disagree": 1}, "mean_difference": 0.00333, "mean_absolute_difference_as_percent_of_the_mean_size": 7.4, "mean_absolute_difference_in_changes_between_members_as_percent_of_their_mean_size": 20.3}, "RPBE against r²SCAN": {"on_each_member's_sign": {"agree": 6, "disagree": 0}, "on_each_pair's_order": {"agree": 15, "disagree": 0}, "mean_difference": -0.095, "mean_absolute_difference_as_percent_of_the_mean_size": 7.3, "mean_absolute_difference_in_changes_between_members_as_percent_of_their_mean_size": 12.2}}}, {"quantity": "log₁₀ of a lone interstitial's diffusivity in m²/s, in the fastest direction at 400 °C, by transition-state theory with the guest's own vibrations", "methods_and_checks": [{"for": ["H"], "about": "Calculated in VASP, in an ideal crystal, at r²SCAN's structures, which began from learned potentials' searches. The other methods are single points. A check against measurements of hydrogen in metals missed our marks for the activation energies."}, {"for": ["B", "C", "N", "O"], "about": "Calculated in VASP, in an ideal crystal, at r²SCAN's structures, which began from learned potentials' searches. The other methods are single points. A check against measurements of B, C, N or O in metals missed our marks for the diffusivities."}, {"for": ["F"], "about": "Calculated in VASP, in an ideal crystal, at r²SCAN's structures, which began from learned potentials' searches. The other methods are single points. We found no sound measurement for this sort of guest and host, so these values are unchecked."}], "members": [{"member": "H", "r²SCAN": -10.1, "r²SCAN+rVV10": -10.2, "PBEsol": -10.7, "RPBE": -10.0}, {"member": "B", "r²SCAN": -22.1, "r²SCAN+rVV10": -22.3, "PBEsol": -22.6, "RPBE": -21.4}, {"member": "C", "r²SCAN": -16.8, "r²SCAN+rVV10": -16.9, "PBEsol": -17.9, "RPBE": -16.5}, {"member": "N", "r²SCAN": -15.3, "r²SCAN+rVV10": -15.2, "PBEsol": -14.9, "RPBE": -14.6}, {"member": "O", "note": "With vacancies in equilibrium, r²SCAN has only about 10^-2 of the guests as interstitials at 400 °C.", "r²SCAN": -18.2, "r²SCAN+rVV10": -18.2, "PBEsol": -17.4, "RPBE": -17.0}, {"member": "F", "note": "With vacancies in equilibrium, r²SCAN has only about 10^-16 of the guests as interstitials at 400 °C.", "r²SCAN": -14.5, "r²SCAN+rVV10": -14.5, "PBEsol": -13.6, "RPBE": -13.2}], "agreement": {"margin": 0.3, "all methods": {"on_each_member's_sign": {"agree": 6, "disagree": 0}, "on_each_pair's_order": {"agree": 14, "disagree": 1}}, "r²SCAN+rVV10 against r²SCAN": {"on_each_member's_sign": {"agree": 6, "disagree": 0}, "on_each_pair's_order": {"agree": 15, "disagree": 0}, "mean_difference": -0.05, "mean_absolute_difference_as_percent_of_the_mean_size": 0.5, "mean_absolute_difference_in_changes_between_members_as_percent_of_their_mean_size": 2.6}, "PBEsol against r²SCAN": {"on_each_member's_sign": {"agree": 6, "disagree": 0}, "on_each_pair's_order": {"agree": 14, "disagree": 1}, "mean_difference": -0.0167, "mean_absolute_difference_as_percent_of_the_mean_size": 4.4, "mean_absolute_difference_in_changes_between_members_as_percent_of_their_mean_size": 20.8}, "RPBE against r²SCAN": {"on_each_member's_sign": {"agree": 6, "disagree": 0}, "on_each_pair's_order": {"agree": 15, "disagree": 0}, "mean_difference": 0.717, "mean_absolute_difference_as_percent_of_the_mean_size": 4.4, "mean_absolute_difference_in_changes_between_members_as_percent_of_their_mean_size": 12.0}}}]}